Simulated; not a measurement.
{"series": "Adsorption of CO on amorphous HfO₂", "what_changes": "how the surface is ended", "about": "These values are gathered from the members' own records, and the series may have further members that aren't given here. A pair of members is compared in the methods that have both. The methods disagree on it if two put it in opposite orders, each by more than any stated margin, and it's otherwise too close to tell if one is within that margin. Signs are counted likewise. A percentage is null where the mean size is within the margin. Agreement between methods doesn't show that they're right.", "quantities": [{"quantity": "adsorption energy, in eV", "methods_and_checks": ["Plane-wave PAW DFT, with one adsorbate in a periodic slab's cell. A learned potential proposed the poses, r²SCAN+rVV10 relaxed the best, and the other functionals took its lowest structure, which they relaxed again on metals and left as it was elsewhere, so another form may be lower in them. Each value is for the lowest structure found in which the adsorbate stays whole, counted from the clean slab and the free adsorbate, and is negative for binding. A member that reacted in every start, or in effect in its lowest structure, is missing. Reactions weren't searched for and no barrier was calculated, so a member with no remark on a lower product may be only metastable too. Members can also differ in their cell, as each one's coverage shows, and unlike surfaces in their slab's thickness and in how fully they're ended."], "members": [{"member": "bare amorphous HfO₂", "note": "0.8 per nm²; C bonded to the surface's Hf at 2.48 Å; its class is unchecked against measurements", "r²SCAN+rVV10": -0.82, "rev-vdW-DF2": -0.72, "RPBE-D3": -0.59, "HSE06-D3": -0.75, "ωB97M-V": -0.71}, {"member": "amorphous HfO₂ with 6.7 F per nm²", "note": "0.8 per nm²; C bonded to the surface's Hf at 2.54 Å; counted from a metastable form of the clean slab; its class is unchecked against measurements", "r²SCAN+rVV10": -0.63, "rev-vdW-DF2": -0.54, "RPBE-D3": -0.47, "HSE06-D3": -0.61, "ωB97M-V": -0.55}, {"member": "amorphous HfO₂ with 6.7 OH per nm²", "note": "0.8 per nm²; C bonded to the surface's Hf at 2.58 Å, reaching below the outermost atoms; its class is unchecked against measurements", "r²SCAN+rVV10": -0.48, "rev-vdW-DF2": -0.4, "RPBE-D3": -0.32, "HSE06-D3": -0.44, "ωB97M-V": -0.43}], "agreement": {"margin": 0.05, "all methods": {"on_each_member's_sign": {"agree": 3, "disagree": 0}, "on_each_pair's_order": {"agree": 3, "disagree": 0}}, "rev-vdW-DF2 against r²SCAN+rVV10": {"on_each_member's_sign": {"agree": 3, "disagree": 0}, "on_each_pair's_order": {"agree": 3, "disagree": 0}, "mean_difference": 0.09, "mean_absolute_difference_as_percent_of_the_mean_size": 14.0, "mean_absolute_difference_in_changes_between_members_as_percent_of_their_mean_size": 5.9}, "RPBE-D3 against r²SCAN+rVV10": {"on_each_member's_sign": {"agree": 3, "disagree": 0}, "on_each_pair's_order": {"agree": 3, "disagree": 0}, "mean_difference": 0.183, "mean_absolute_difference_as_percent_of_the_mean_size": 28.5, "mean_absolute_difference_in_changes_between_members_as_percent_of_their_mean_size": 20.6}, "HSE06-D3 against r²SCAN+rVV10": {"on_each_member's_sign": {"agree": 3, "disagree": 0}, "on_each_pair's_order": {"agree": 3, "disagree": 0}, "mean_difference": 0.0433, "mean_absolute_difference_as_percent_of_the_mean_size": 6.7, "mean_absolute_difference_in_changes_between_members_as_percent_of_their_mean_size": 14.7}, "ωB97M-V against r²SCAN+rVV10": {"on_each_member's_sign": {"agree": 3, "disagree": 0}, "on_each_pair's_order": {"agree": 3, "disagree": 0}, "mean_difference": 0.08, "mean_absolute_difference_as_percent_of_the_mean_size": 12.4, "mean_absolute_difference_in_changes_between_members_as_percent_of_their_mean_size": 17.6}}}]}